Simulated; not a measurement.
{"series": "Adsorption of aniline on monoclinic HfO₂(-111), beyond DFT", "what_changes": "how the surface is ended", "about": "These values are gathered from the members' own records, and the series may have further members that aren't given here. A pair of members is compared in the methods that have both. The methods disagree on it if two put it in opposite orders, each by more than any stated margin, and it's otherwise too close to tell if one is within that margin. Signs are counted likewise. A percentage is null where the mean size is within the margin. Agreement between methods doesn't show that they're right.", "quantities": [{"quantity": "adsorption energy, in eV", "methods_and_checks": ["Plane-wave PAW DFT, with one adsorbate in a periodic slab's cell. A learned potential proposed the poses, r²SCAN+rVV10 relaxed the best, and the other functionals took its lowest structure, which they relaxed again on metals and left as it was elsewhere, so another form may be lower in them. Each value is for the lowest structure found in which the adsorbate stays whole, counted from the clean slab and the free adsorbate, and is negative for binding. A member that reacted in every start, or in effect in its lowest structure, is missing. Reactions weren't searched for and no barrier was calculated, so a member with no remark on a lower product may be only metastable too. Members can also differ in their cell, as each one's coverage shows, and unlike surfaces in their slab's thickness and in how fully they're ended. The methods beyond DFT are single points on r²SCAN+rVV10's structures. The RPA takes the whole slab and PBEsol's orbitals, and rSE adds renormalised single excitations. A CCSD(T)-corrected value is RPA+rSE's on the slab, or failing that r²SCAN+rVV10's, plus CCSD(T)'s difference from it on a capped cluster."], "members": [{"member": "bare monoclinic HfO₂(-111)", "note": "0.8 per nm²; N bonded to the surface's Hf at 2.44 Å, hydrogen-bonded; in RPA+rSE its class is unchecked against measurements", "RPA+rSE": -1.84, "RPA": -1.64, "r²SCAN+rVV10": -1.79, "rev-vdW-DF2": -1.52, "RPBE-D3": -1.53, "HSE06-D3": -1.9, "ωB97M-V": -1.96}, {"member": "chlorinated monoclinic HfO₂(-111), with 2.3 terminal Cl and 6.9 bridging Cl per nm²", "note": "0.8 per nm²; no bond to the surface; in r²SCAN+rVV10 its class is unchecked against measurements; in RPA+rSE its class is unchecked against measurements", "RPA+rSE": -0.72, "RPA": -0.56, "r²SCAN+rVV10": -0.66, "rev-vdW-DF2": -0.59, "RPBE-D3": -0.61, "HSE06-D3": -0.76, "ωB97M-V": -0.73}, {"member": "fluorinated monoclinic HfO₂(-111), with 18.3 F per nm²", "note": "0.8 per nm²; N bonded to the surface's Hf at 2.36 Å, hydrogen-bonded, with 3 Hf–O and 6 Hf–F bonds of the slab opened; counted from a metastable form of the clean slab; in r²SCAN+rVV10 its class is unchecked against measurements; in RPA+rSE its class is unchecked against measurements", "RPA+rSE": -1.47, "RPA": -1.59, "r²SCAN+rVV10": -1.57, "rev-vdW-DF2": -1.51, "RPBE-D3": -1.82, "HSE06-D3": -1.77, "ωB97M-V": -1.69}, {"member": "hydroxylated monoclinic HfO₂(-111), with 2.3 terminal OH and 2.3 bridging OH per nm²", "note": "0.8 per nm²; N bonded to the surface's Hf at 2.41 Å, hydrogen-bonded; in r²SCAN+rVV10 its class is unchecked against measurements; in RPA+rSE its class is unchecked against measurements", "RPA+rSE": -1.76, "RPA": -1.59, "r²SCAN+rVV10": -1.69, "rev-vdW-DF2": -1.47, "RPBE-D3": -1.49, "HSE06-D3": -1.76, "ωB97M-V": -1.82}, {"member": "hydroxylated monoclinic HfO₂(-111), with 2.3 terminal OH, 2.3 bridging OH and 2.3 H₂O per nm²", "note": "0.8 per nm²; N bonded to the surface's Hf at 2.46 Å, hydrogen-bonded; in r²SCAN+rVV10 its class is unchecked against measurements; in RPA+rSE its class is unchecked against measurements", "RPA+rSE": -1.33, "RPA": -1.17, "r²SCAN+rVV10": -1.34, "rev-vdW-DF2": -1.13, "RPBE-D3": -1.15, "HSE06-D3": -1.39, "ωB97M-V": -1.39}], "agreement": {"margin": 0.05, "all methods": {"on_each_member's_sign": {"agree": 5, "disagree": 0}, "on_each_pair's_order": {"agree": 7, "disagree": 2, "too_close_to_tell": 1}}, "RPA against RPA+rSE": {"on_each_member's_sign": {"agree": 5, "disagree": 0}, "on_each_pair's_order": {"agree": 7, "disagree": 0, "too_close_to_tell": 3}, "mean_difference": 0.114, "mean_absolute_difference_as_percent_of_the_mean_size": 11.4, "mean_absolute_difference_in_changes_between_members_as_percent_of_their_mean_size": 24.3}, "r²SCAN+rVV10 against RPA+rSE": {"on_each_member's_sign": {"agree": 5, "disagree": 0}, "on_each_pair's_order": {"agree": 10, "disagree": 0}, "mean_difference": 0.014, "mean_absolute_difference_as_percent_of_the_mean_size": 4.1, "mean_absolute_difference_in_changes_between_members_as_percent_of_their_mean_size": 15.4}, "rev-vdW-DF2 against RPA+rSE": {"on_each_member's_sign": {"agree": 5, "disagree": 0}, "on_each_pair's_order": {"agree": 7, "disagree": 0, "too_close_to_tell": 3}, "mean_difference": 0.18, "mean_absolute_difference_as_percent_of_the_mean_size": 13.8, "mean_absolute_difference_in_changes_between_members_as_percent_of_their_mean_size": 33.0}, "RPBE-D3 against RPA+rSE": {"on_each_member's_sign": {"agree": 5, "disagree": 0}, "on_each_pair's_order": {"agree": 7, "disagree": 2, "too_close_to_tell": 1}, "mean_difference": 0.104, "mean_absolute_difference_as_percent_of_the_mean_size": 17.1, "mean_absolute_difference_in_changes_between_members_as_percent_of_their_mean_size": 55.4}, "HSE06-D3 against RPA+rSE": {"on_each_member's_sign": {"agree": 5, "disagree": 0}, "on_each_pair's_order": {"agree": 9, "disagree": 0, "too_close_to_tell": 1}, "mean_difference": -0.092, "mean_absolute_difference_as_percent_of_the_mean_size": 6.5, "mean_absolute_difference_in_changes_between_members_as_percent_of_their_mean_size": 23.2}, "ωB97M-V against RPA+rSE": {"on_each_member's_sign": {"agree": 5, "disagree": 0}, "on_each_pair's_order": {"agree": 10, "disagree": 0}, "mean_difference": -0.094, "mean_absolute_difference_as_percent_of_the_mean_size": 6.6, "mean_absolute_difference_in_changes_between_members_as_percent_of_their_mean_size": 18.0}}}]}